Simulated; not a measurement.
{"series": "Core-level shifts of Co in α-Al₂O₃", "what_changes": "its site, its partner and the charge", "about": "These values are gathered from the members' own records, and the series may have further members that aren't given here. A pair of members is compared in the methods that have both. The methods disagree on it if two put it in opposite orders, each by more than any stated margin, and it's otherwise too close to tell if one is within that margin. Signs are counted likewise. A percentage is null where the mean size is within the margin. Agreement between methods doesn't show that they're right.", "quantities": [{"quantity": "its Co 2p shift, against the line of Co_Al(0) in the same crystal, in eV", "methods_and_checks": ["Each is a ΔSCF shift in VASP, with a whole core hole, on r²SCAN's structure in a cell of 190 sites, and is positive for a higher binding energy. A small v is a vacancy. This method missed its lab check: r²SCAN's shifts of hosts' atoms were a mean 56% off those measured for the same bonds at surfaces, at interfaces and in films, mostly too large at charged defects and too small at neutral ones, and its shifts of guests were 89% off. That of Si–H in silicon had the wrong sign, and no metal's line was checked."], "members": [{"member": "Co_i(+3)", "note": "The Co has 6 O at 1.88 Å and 2 Al at 2.26 Å. With the hole the lowest empty level lies only 0.19 eV in PBEsol above the highest filled one, at this k-point. So some charge may have fallen towards that hole, or another final state may lie close by, and this shift is less sure.", "r²SCAN": 1.7, "HSE06": 1.7, "PBEsol": 1.74}, {"member": "Co_i(-1)", "note": "The Co has 3 O at 1.83 to 2.24 Å and 4 Al at 2.07 to 2.32 Å.", "r²SCAN": -7.84, "HSE06": -9.27, "PBEsol": -6.76}], "agreement": {"margin": 0.1, "all methods": {"on_each_member's_sign": {"agree": 2, "disagree": 0}, "on_each_pair's_order": {"agree": 1, "disagree": 0}}, "HSE06 against r²SCAN": {"on_each_member's_sign": {"agree": 2, "disagree": 0}, "on_each_pair's_order": {"agree": 1, "disagree": 0}, "mean_difference": -0.715, "mean_absolute_difference_as_percent_of_the_mean_size": 15.0, "mean_absolute_difference_in_changes_between_members_as_percent_of_their_mean_size": 15.0}, "PBEsol against r²SCAN": {"on_each_member's_sign": {"agree": 2, "disagree": 0}, "on_each_pair's_order": {"agree": 1, "disagree": 0}, "mean_difference": 0.56, "mean_absolute_difference_as_percent_of_the_mean_size": 11.7, "mean_absolute_difference_in_changes_between_members_as_percent_of_their_mean_size": 10.9}}}]}